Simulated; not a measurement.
{"material": "amorphous Si₈₉Sc₁₁ oxide", "family": "silicate, aluminate and oxynitride glasses", "design": {"Al": 0, "Mg": 0, "Sr": 0, "La": 0, "Y": 0, "Sc": 11, "Ta": 0, "Ti": 0, "nitrogen": 0}, "nominal_atomic_percent": {"Si": 30.22, "Sc": 3.73, "O": 66.04}, "method": "One small cell of this glass, which a learned potential quenched from the melt. r²SCAN in the DFT code relaxed the atoms without spin, in a cell whose volume the potential had set, and HSE06 was run on the result. A gap lies between a cell's highest filled and lowest empty levels at Γ, so tail and defect states count. The formation energy is from the elements' crystals and O₂ and N₂ molecules, with no correction. The quench is many orders of magnitude faster than any real melt's, and the glass has no hydrogen or pores, so a deposited film may be denser or lighter. This composition may crystallise or unmix when it is really melted.", "check_against_measurements": "None of these values has been checked against measurements.", "atoms_in_the_cell": {"O": 53, "Sc": 2, "Si": 25}, "shows_crystalline_order": false, "formation_energy_ev_per_atom": -2.951, "r2scan_gap_ev": 5.195, "hse06_gap_ev": 6.487, "relaxation": {"converged": true, "steps": 6, "energy_change_ev": -0.072, "largest_force_left_ev_per_angstrom": 0.049}, "structure_from_the_learned_potential": {"cubic_cell_side_angstrom": 10.634, "positions_angstrom": {"O": [[3.967, 1.68, 0.698], [0.926, 1.195, 4.431], [3.721, 7.002, 8.808], [4.518, 2.732, 3.15], [10.149, 5.373, 7.067], [6.227, 4.759, 2.778], [9.185, 7.52, 8.242], [8.132, 6.334, 3.604], [8.372, 8.647, 5.12], [6.631, 8.52, 1.663], [10.606, 9.474, 9.536], [1.764, 2.467, 10.53], [2.204, 6.135, 4.261], [0.934, 3.836, 8.576], [2.016, 5.786, 7.113], [10.259, 6.987, 4.89], [8.621, 4.124, 2.013], [3.579, 1.344, 8.827], [0.911, 3.454, 5.99], [9.96, 3.161, 10.633], [7.51, 0.476, 6.124], [8.634, 10.203, 8.184], [2.846, 6.487, 1.775], [8.304, 1.565, 1.502], [8.321, 8.625, 10.37], [8.174, 2.22, 8.106], [1.157, 5.11, 0.195], [3.723, 7.843, 6.351], [7.757, 6.269, 1.008], [3.972, 2.646, 6.606], [1.249, 7.842, 0.293], [7.973, 6.346, 6.221], [1.674, 8.293, 3.512], [5.325, 8.944, 8.09], [3.997, 10.578, 6.552], [0.45, 10.032, 1.607], [7.37, 3.285, 10.352], [0.3, 6.378, 2.352], [3.41, 0.196, 2.762], [5.863, 9.234, 5.417], [9.935, 1.305, 6.501], [5.982, 3.534, 7.997], [4.351, 7.981, 3.36], [5.788, 3.887, 5.267], [4.497, 5.33, 6.892], [4.325, 8.921, 0.01], [2.174, 10.465, 10.417], [7.043, 2.382, 3.623], [1.801, 1.191, 6.931], [5.814, 0.641, 2.088], [7.666, 10.488, 3.616], [8.087, 4.983, 8.521], [6.147, 7.238, 9.908]], "Sc": [[1.455, 10.406, 3.217], [4.891, 9.229, 1.884]], "Si": [[8.568, 3.038, 0.804], [3.021, 7.179, 3.253], [7.681, 5.408, 2.362], [4.727, 9.131, 6.586], [5.868, 3.489, 3.724], [0.781, 6.872, 3.829], [8.586, 0.906, 7.263], [8.819, 6.076, 7.585], [4.346, 1.417, 2.225], [5.06, 3.844, 6.711], [7.3, 1.099, 2.687], [8.618, 7.079, 4.93], [3.37, 1.272, 7.227], [2.826, 1.294, 10.242], [0.78, 3.669, 10.158], [7.328, 9.871, 5.091], [3.463, 6.497, 7.277], [7.414, 3.512, 8.733], [9.17, 8.944, 9.052], [0.946, 9.458, 0.185], [0.899, 4.602, 7.157], [0.718, 1.818, 5.907], [7.207, 7.685, 0.437], [4.837, 8.059, 9.398], [1.358, 6.441, 1.077]]}}, "structure_relaxed_by_dft": {"cubic_cell_side_angstrom": 10.634, "positions_angstrom": {"O": [[3.968, 1.686, 0.685], [0.901, 1.189, 4.441], [3.732, 6.982, 8.829], [4.493, 2.746, 3.125], [10.177, 5.381, 7.048], [6.192, 4.781, 2.784], [9.199, 7.511, 8.241], [8.107, 6.332, 3.595], [8.36, 8.651, 5.109], [6.64, 8.499, 1.652], [10.624, 9.489, 9.513], [1.752, 2.461, 10.549], [2.188, 6.144, 4.226], [0.926, 3.835, 8.588], [2.045, 5.763, 7.122], [10.253, 7.001, 4.865], [8.577, 4.106, 2.024], [3.585, 1.361, 8.827], [0.918, 3.445, 6.005], [9.951, 3.165, 0.016], [7.527, 0.474, 6.124], [8.62, 10.173, 8.186], [2.857, 6.511, 1.768], [8.287, 1.551, 1.499], [8.361, 8.609, 10.395], [8.189, 2.206, 8.115], [1.152, 5.111, 0.213], [3.724, 7.851, 6.377], [7.743, 6.25, 1.0], [3.958, 2.667, 6.617], [1.268, 7.85, 0.276], [7.997, 6.339, 6.219], [1.681, 8.313, 3.5], [5.295, 8.961, 8.13], [3.998, 10.594, 6.559], [0.46, 10.039, 1.59], [7.373, 3.28, 10.344], [0.297, 6.418, 2.329], [3.378, 0.216, 2.745], [5.863, 9.24, 5.458], [9.95, 1.289, 6.525], [6.006, 3.529, 7.977], [4.37, 7.965, 3.363], [5.771, 3.881, 5.254], [4.532, 5.35, 6.895], [4.325, 8.862, 0.061], [2.183, 10.464, 10.395], [7.016, 2.391, 3.605], [1.801, 1.188, 6.944], [5.787, 0.652, 2.088], [7.618, 10.487, 3.616], [8.119, 4.967, 8.51], [6.178, 7.248, 9.879]], "Sc": [[1.454, 10.419, 3.205], [4.913, 9.216, 1.883]], "Si": [[8.556, 3.029, 0.81], [3.034, 7.185, 3.247], [7.651, 5.401, 2.356], [4.722, 9.147, 6.624], [5.839, 3.492, 3.707], [0.776, 6.901, 3.803], [8.596, 0.884, 7.277], [8.846, 6.071, 7.58], [4.319, 1.423, 2.213], [5.063, 3.849, 6.707], [7.269, 1.103, 2.678], [8.613, 7.074, 4.92], [3.367, 1.287, 7.236], [2.826, 1.297, 10.24], [0.777, 3.675, 10.177], [7.313, 9.878, 5.098], [3.478, 6.495, 7.296], [7.432, 3.503, 8.727], [9.187, 8.929, 9.055], [0.959, 9.462, 0.169], [0.918, 4.594, 7.164], [0.719, 1.808, 5.917], [7.221, 7.671, 0.421], [4.838, 8.041, 9.419], [1.378, 6.455, 1.071]]}}, "run_times": ["a learned potential's quench at 7 K/ps in LAMMPS, 4 melts to a run, 4 runs (398 to 400 atoms): 3,763 to 4,886 s each on 4 vCPUs (AMD EPYC).", "a learned potential's quench of 6 small cells in LAMMPS (80 atoms): 263 s on 4 vCPUs (AMD EPYC).", "r²SCAN relaxation, 6 runs (80 to 82 atoms): 25 to 117 s each on 16 vCPUs (AMD EPYC).", "r²SCAN single point, 6 runs (80 to 82 atoms): 6 to 13 s each on 16 vCPUs (AMD EPYC).", "HSE06 single point, 6 runs (80 to 82 atoms): 15 to 21 s each on 16 vCPUs (AMD EPYC)."]}